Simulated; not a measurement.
{"material": "P-3m1 Hf₂N₂S(0001) on P-3m1 GeSb₄Te₇(0001)", "family": "junctions of semiconductors and insulators", "design": {"substrate": "GeSb4Te7", "film": "Hf2N2S", "fit": 1}, "method": "Our DFT code. r²SCAN+rVV10 with PAW at 480 eV and a dipole correction, on two stoichiometric slabs that meet at one interface, in vacuum. A metal's slab is about 12 Å thick, and another's about 18 to 22 Å, or less in the densest crystals. The learned potential PET-MAD, with D3, thins the strained film, relaxes each slab's far face, and searches the placings of a few stored endings. It moves a magnetic metal, and some other magnets, only as a whole, and those thin as a usual metal does. For up to three pairs of endings, DFT then relaxes up to 6 Å on each side of the interface, with the rest of the film rigid, and the same atoms of each slab alone. The values are those of the pair with the highest work of separation less the cost of its two cuts, which is the potential's less what the bare slabs gain in DFT. Band edges are the unstrained bulk crystals' in HSE06, plus spin–orbit shifts from r²SCAN in VASP where an element is as heavy as Cu (in a magnet, only with Se, Br, Te or I). They are lined up by the atoms' potentials in each slab's middle, and followed to the interface along any field there. Where a metal's carriers enter r²SCAN's own bands, they are read just behind the relaxed atoms. The crystals were relaxed once beforehand in VASP's r²SCAN+rVV10, and PET-MAD ranked their faces.", "check_against_measurements": {"summary": "The valence offsets were compared with published measurements on 103 pairs, whatever face was measured, and the conduction offsets on 40, many of them derived from measured gaps. They were 0.91 and 0.93 eV off (root mean square). Half of the valence offsets were within 0.38 eV, but 19 missed by over 1 eV, and the worst by 3.9 eV. Sorted afterwards, those with a face that is said to be made neutral by a partly filled plane, or with a warning of a field, did no better than predicting no change, and those with a gap of over 6 eV were about 1.2 eV off. The work and the dipole are unchecked. About a fifth of the library was added after this comparison: most of its magnets, ordered alloys and semimetals, every crystal of over 24 atoms, and those with Pr, Nd or a noble gas.", "properties": {"valence offset": {"bar": "missed, with a mean error in a change of 0.92 eV, against a bar of 0.35 and 1.76 for predicting no change", "least_change_taken_as_resolved": "0.95 eV"}, "conduction offset": {"bar": "missed, with a mean error in a change of 0.70 eV, against a bar of 0.35 and 1.42 for predicting no change", "least_change_taken_as_resolved": "0.95 eV"}}}, "no_result": "The band edges of bulk GeSb₄Te₇ couldn't be calculated, so no DFT was run on the interface. The electrons did not reach self-consistency.", "run_times": ["structure search with the learned potential PET-MAD and D3 (116 atoms): 214 s on 16 vCPUs (AMD EPYC).", "r²SCAN+rVV10 potentials and edges of a bulk crystal in our DFT code, 2 runs (5 to 12 atoms): 5 to 17 s each on 16 vCPUs (AMD EPYC).", "HSE06 band edges of a bulk crystal in our DFT code, 2 runs (5 to 12 atoms): 7 to 36 s each on 16 vCPUs (AMD EPYC)."]}